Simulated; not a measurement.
{"property": "segregation of a dopant, solute or vacancy to a planar fault", "host": "IrAl", "host_structure": "B2", "fault": "antiphase boundary on (1 1 0), with a shift of 1/2[1 -1 1]", "guest": "Si on a site of Al", "series": ["Guests on sites of Al at the antiphase boundary on (1 1 0), with a shift of 1/2[1 -1 1] in B2 IrAl"], "definition": "A segregation energy is that of the cell with the guest at a site, less that with it at the reference, 11.7 Å from the fault's middle. A negative one means that the fault binds the guest. As the clean fault relaxed, its two sides moved 0.7 Å sideways from the ideal structure's.", "method": "r²SCAN, with plane waves and PAW, in a fixed periodic cell of 132 sites, in which the faults lie 23 Å apart and the guest 8.5 Å from its images. The learned potential PET-MAD, which knows no charge, relaxed 15 starts, with the guest or its neighbours pushed off each site. r²SCAN relaxed every atom, from each ideal site, keeping each start's symmetry. The plane waves faded out smoothly about a cutoff of 570 eV, with Gaussian smearing of 0.2 eV, and energies are taken to zero width. It was relaxed on 3×3×1 k-points, and its energy is on 9×8×2. The DFT code's search for lower electronic states ran on each final structure, on the coarser mesh, and included magnetic ones. PBEsol and RPBE repeated the main sites as single points on r²SCAN's structures, at 330 and 330 eV. The structures were scaled by 0.999 for PBEsol and 1.013 for RPBE, which brings the pure host to that functional's own volume. There is no spin–orbit coupling, and no vibration or temperature. Neighbours are listed out to 3.16 Å, or to 1.22 times the nearest one's distance if that is more.", "known_errors": "These segregation energies haven't been checked against measurements. Wider or longer cells, or denser k-meshes, moved the energies of ten substitutional solutes in nonmagnetic elemental metals by 0.005 eV (5%) on average, and at most by 0.02. Larger cells weren't tried in compounds. A search with three times the starts and no symmetry changed one of 13 cases drawn at random, none of them an interstitial, by over 0.01 eV. That was Ni in TiN, by 0.06, which can leave its site in several directions. A metal's expansion is an estimate, corrected by the finer mesh's stress and a guessed stiffness, and can differ by 0.05 Å from its relaxed structure's.", "doubts": ["Some of these results are doubtful; see the notes after them."], "segregation_energy_on_the_site_nearest_the_fault's_middle_eV": {"r2SCAN": -0.994, "PBEsol": -0.903, "RPBE": -0.871}, "agreement": "The methods agree on the sign. They span 0.123, or 13% of their mean size.", "sites": [{"height_ang": 1.06, "segregation_energy_eV": {"r2SCAN": -0.994, "PBEsol": -0.903, "RPBE": -0.871}, "r2SCAN": {"without_the_guest": {"neighbours_ang": "1 Ir at 2.554, 2 Ir at 2.563, 2 Ir at 2.625, 2 Ir at 2.670, 2 Al at 2.826, 1 Al at 2.950, 2 Al at 2.994, 1 Al at 3.061", "bader_charge_e": 2.23}, "neighbours_ang": "1 Ir at 2.469, 2 Ir at 2.492, 2 Ir at 2.580, 2 Ir at 2.668, 2 Al at 2.825, 1 Al at 3.011, 2 Al at 3.019, 1 Al at 3.108", "move_off_the_site_ang": 0.03, "bader_charge_e": 1.08, "segregation_on_the_coarser_mesh_eV": -1.015}}, {"height_ang": 3.19, "segregation_energy_eV": {"r2SCAN": -0.622, "PBEsol": -0.574, "RPBE": -0.546}, "r2SCAN": {"without_the_guest": {"neighbours_ang": "2 Ir at 2.535, 2 Ir at 2.590, 2 Ir at 2.597, 2 Ir at 2.641, 1 Al at 2.950, 2 Al at 2.994, 1 Al at 2.999, 1 Al at 3.018, 1 Al at 3.061", "bader_charge_e": 2.32}, "neighbours_ang": "2 Ir at 2.452, 2 Ir at 2.545, 2 Ir at 2.562, 2 Ir at 2.628, 1 Al at 2.970, 2 Al at 3.022, 1 Al at 3.047, 2 Al at 3.064", "move_off_the_site_ang": 0.03, "bader_charge_e": 1.31, "segregation_on_the_coarser_mesh_eV": -0.637}}, {"height_ang": 5.33, "segregation_energy_eV": {"r2SCAN": -0.293}, "r2SCAN": {"without_the_guest": {"neighbours_ang": "2 Ir at 2.547, 4 Ir at 2.593, 2 Ir at 2.616, 3 Al at 2.993, 1 Al at 2.999, 1 Al at 3.005, 1 Al at 3.018", "bader_charge_e": 2.33}, "neighbours_ang": "2 Ir at 2.479, 4 Ir at 2.553, 2 Ir at 2.586, 3 Al at 3.020, 1 Al at 3.030, 1 Al at 3.037, 1 Al at 3.044", "move_off_the_site_ang": 0.02, "bader_charge_e": 1.31, "segregation_on_the_coarser_mesh_eV": -0.314}}, {"height_ang": 9.57, "segregation_energy_eV": {"r2SCAN": -0.027}, "r2SCAN": {"without_the_guest": {"neighbours_ang": "2 Ir at 2.579, 6 Ir at 2.593, 4 Al at 2.994, 2 Al at 3.000", "bader_charge_e": 2.33}, "neighbours_ang": "2 Ir at 2.527, 6 Ir at 2.550, 4 Al at 3.021, 2 Al at 3.027", "move_off_the_site_ang": 0.0, "bader_charge_e": 1.28, "segregation_on_the_coarser_mesh_eV": -0.031}}, {"height_ang": 11.69, "role": "the reference", "stands_at_eV": 0.0, "r2SCAN": {"without_the_guest": {"neighbours_ang": "4 Ir at 2.588, 4 Ir at 2.593, 4 Al at 2.993, 2 Al at 2.998", "bader_charge_e": 2.33}, "neighbours_ang": "4 Ir at 2.541, 4 Ir at 2.550, 4 Al at 3.021, 2 Al at 3.025", "move_off_the_site_ang": 0.0, "bader_charge_e": 1.27}}], "relaxation_volume_at_the_reference_from_the_cell's_pressure_r2SCAN_ang3": -0.7, "clean_fault_r2SCAN": {"energy_mJ_per_m2": 576, "expansion_along_the_normal_ang": 0.19, "volume_for_each_site_ang3": 13.52}, "perfect_crystal_r2SCAN": {"space_group": "Pm-3m (221)", "unstrained_cell_to_which_the_indices_refer": {"a_ang": 2.994, "b_ang": 2.994, "c_ang": 2.994, "alpha": 90.0, "beta": 90.0, "gamma": 90.0}, "bulk_modulus_at_fixed_shape_and_sites_GPa": 250}, "structures_r2SCAN": {"about": "The atoms are those nearest the guest, in Å from it, with z along the fault's normal.", "cell_ang": [[0.0, 8.467, 0.0], [-8.981, 0.0, 0.0], [-1.497, 0.723, 23.471]], "at_a_height_of_1.06_ang": ["Si 0.000 0.000 0.000", "Ir -0.002 1.108 -2.206", "Ir 1.454 -2.020 0.126", "Ir -1.454 -2.020 0.125", "Ir -1.460 2.121 0.138", "Ir 1.463 2.123 0.138", "Ir 1.480 -0.062 2.220", "Ir -1.478 -0.062 2.220", "Al 1.510 -0.954 -2.188", "Al -1.515 -0.954 -2.188", "Al 0.001 2.061 2.196", "Al -3.019 0.006 0.025", "Al 3.020 0.007 0.025", "Al 0.000 -2.200 2.196", "Ir -0.002 -3.102 -2.247", "Ir 2.999 1.129 -2.263", "Ir -3.004 1.129 -2.263", "Al 1.496 3.280 -2.163", "Al -1.500 3.280 -2.163", "Al -2.995 2.046 2.163", "Al 2.996 2.046 2.163", "Al 0.000 -4.231 0.031", "Al -2.992 -2.184 2.157", "Al 2.993 -2.183 2.158", "Al 0.001 -0.082 4.301", "Ir -0.002 -0.881 -4.368", "Al 1.492 1.237 -4.293", "Al -1.496 1.237 -4.293"], "at_the_reference": ["Si 0.000 0.000 0.000", "Ir 1.470 -0.003 2.071", "Ir -1.470 0.003 -2.071", "Ir -1.472 -0.003 2.071", "Ir 1.472 0.003 -2.071", "Ir 1.472 -2.083 0.000", "Ir 1.472 2.082 0.000", "Ir -1.472 -2.082 0.000", "Ir -1.472 2.083 0.000", "Al 0.001 -2.133 -2.138", "Al -0.001 2.133 2.138", "Al 3.021 0.000 0.000", "Al -3.021 0.000 0.000", "Al -0.001 -2.140 2.138", "Al 0.001 2.140 -2.138", "Al 2.993 2.112 2.118", "Al -2.993 -2.112 -2.118", "Al 2.995 -2.112 -2.118", "Al -2.995 2.112 2.118", "Al 0.000 4.234 0.000", "Al 2.993 -2.119 2.118", "Al -2.993 2.119 -2.118", "Al 2.994 2.119 -2.118", "Al -2.994 -2.119 2.118", "Al -0.001 -0.009 4.240", "Al 0.001 0.009 -4.240"]}, "notes_on_the_results": {"doubts": ["The two farthest sites differ by 0.027 eV, or 3% of the largest energy near the fault, so the reference is that uncertain."]}, "run_times": ["r²SCAN relaxation of the perfect crystal, in the DFT code (2 atoms): 17 s on 8 vCPUs (AMD EPYC).", "a search of a boundary's structures on the learned potential PET-MAD (22 atoms): 32 s on 16 vCPUs (AMD EPYC).", "r²SCAN relaxation of a fault, with single points of it and of the perfect crystal, in the DFT code (22 atoms): 722 s on 16 vCPUs (AMD EPYC).", "a search of a guest's sites and forms on the learned potential PET-MAD (132 atoms): 60 s on 16 vCPUs (AMD EPYC).", "r²SCAN runs of the wide cell without a guest, in the DFT code, 2 runs (132 atoms): 520 to 1,190 s each on 16 vCPUs (Intel Xeon).", "r²SCAN relaxation and single point of a guest at one site, in the DFT code, 4 runs (132 atoms): 1,709 to 1,891 s each on 32 vCPUs (AMD EPYC 9755).", "r²SCAN relaxation and single point of a guest at one site, in the DFT code (132 atoms): 3,901 s on 16 vCPUs (Intel Xeon).", "PBEsol search for the perfect crystal's volume, in the DFT code (2 atoms): 5 s on 8 vCPUs (AMD EPYC).", "PBEsol single points on r²SCAN's structures, in the DFT code, 3 runs (132 atoms): 344 to 608 s each on 16 vCPUs (AMD EPYC, AMD EPYC 9755, Intel Xeon 6975P-C).", "RPBE search for the perfect crystal's volume, in the DFT code (2 atoms): 6 s on 8 vCPUs (AMD EPYC).", "RPBE single points on r²SCAN's structures, in the DFT code, 3 runs (132 atoms): 755 to 834 s each on 16 vCPUs (Intel Xeon, Intel Xeon 6975P-C, Intel Xeon Platinum 8488C)."]}